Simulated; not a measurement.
{"material": "P-3m1 La₂O₂Se(01-11) on Pmn2₁ Cu₂CdGeS₄(010)", "family": "junctions of semiconductors and insulators", "design": {"substrate": "Cu2CdGeS4", "film": "La2O2Se", "fit": 1}, "method": "One abrupt interface between two stoichiometric slabs in vacuum, at 0 K, with the film strained to the substrate. Indices are on the axes of each space group's standard setting. Each crystal was relaxed beforehand in r²SCAN+rVV10 in VASP. The learned potential PET-MAD ranked its faces and endings, and with D3 chose the arrangement, and but for magnetic metals and some other magnets set the film's thinning and inner displacements and each slab's far face, which DFT holds as they are. r²SCAN+rVV10 in our DFT code (PAW, 480 eV, dipole correction) relaxed up to 6 Å on each side of the interface, and the same atoms of each slab alone, for up to three pairs of endings. The values are those of the pair with the highest work of separation less the cost of its two cuts, which is the potential's less what the bare slabs gain in DFT. Band edges are those of the unstrained bulk crystals in HSE06, plus any spin–orbit shift from r²SCAN in VASP, lined up by the atoms' potentials in each slab's middle, and followed to the interface along any field there.", "check_against_measurements": {"summary": "The valence offsets were compared with published measurements on 103 pairs, whatever face was measured, and the conduction offsets on 40, many of them derived from measured gaps. They were 0.91 and 0.93 eV off (root mean square). Half of the valence offsets were within 0.38 eV, but 19 missed by over 1 eV, and the worst by 3.9 eV. Sorted afterwards, those with a face that is said to be made neutral by a partly filled plane, or with a warning of a field, did no better than predicting no change, and those with a gap of over 6 eV were about 1.2 eV off. The work and the dipole are unchecked. About a fifth of the library was added after this comparison: most of its magnets, ordered alloys and semimetals, every crystal of over 24 atoms, and those with Pr, Nd or a noble gas.", "properties": {"valence offset": {"bar": "missed, with a mean error in a change of 0.92 eV, against a bar of 0.35 and 1.76 for predicting no change", "least_change_taken_as_resolved": "0.95 eV"}, "conduction offset": {"bar": "missed, with a mean error in a change of 0.70 eV, against a bar of 0.35 and 1.42 for predicting no change", "least_change_taken_as_resolved": "0.95 eV"}}}, "warnings": ["Nothing tests how far the two crystals would react in time, or whether this interface could be grown. Other faces, endings or oxygen contents can give very different values."], "substrate": {"formula": "Cu2CdGeS4", "space_group": "Pmn2_1", "lattice_lengths_A": [7.665, 6.509, 6.278], "face": "(010)", "cells_in_the_ending": 1, "outer_planes_before_relaxing": "Cu₂S₂, GeS at 1.0 Å, CdS at 1.2 Å", "on_the_relaxed_bare_face": "each element's outermost atom lies at a depth of 0.0 Å for S, 0.7 Å for Cu, 1.1 Å for Ge and 1.3 Å for Cd", "hse06_gap_eV": 1.7, "r2scan_rvv10_gap_without_spin_orbit_coupling_eV": 0.82, "spin_orbit_coupling_included": true, "bare_ionisation_energy_eV": 5.86, "bare_electron_affinity_eV": 4.16}, "film": {"formula": "La2O2Se", "space_group": "P-3m1", "lattice_lengths_A": [4.074, 4.074, 7.153], "face": "(01-11)", "cells_in_the_ending": 1, "outer_planes_before_relaxing": "O, La₂Se at 0.9 Å, O at 1.8 Å", "on_the_relaxed_bare_face": "each element's outermost atom lies at a depth of 0.0 Å for O, 0.4 Å for Se and 0.5 Å for La", "note": "The lattice lengths are the unstrained crystal's, and the bare levels the strained film's.", "hse06_gap_eV": 3.26, "r2scan_rvv10_gap_without_spin_orbit_coupling_eV": 2.71, "spin_orbit_coupling_included": true, "bare_ionisation_energy_eV": 5.03, "bare_electron_affinity_eV": 1.77}, "fit": "3 cells of La₂O₂Se(01-11) on 2 of Cu₂CdGeS₄(010), with [1-101] along [101], in 96.2 Å² and 218 atoms; the film is strained by +2.7% and −3.9% in the plane and +0.3% along its normal", "values": {"valence_offset_eV": 0.24, "conduction_offset_eV": 1.8, "work_of_separation_J_per_m2": 0.48, "shortest_distance_across_A": 2.43, "interface_dipole_eV": -0.6, "alignment": "staggered (type II), with the lower conduction edge in Cu₂CdGeS₄ and the higher valence edge in La₂O₂Se"}, "standard_errors": {}, "definitions": {"valence_offset_eV": "The film's valence edge less the substrate's.", "conduction_offset_eV": "The film's conduction edge less the substrate's.", "work_of_separation_J_per_m2": "The energy to part the interface into two relaxed slabs, with the film still strained.", "shortest_distance_across_A": "The shortest distance between an atom of the substrate and one of the film.", "interface_dipole_eV": "How far joining raises the film's levels against the substrate's, from where a common vacuum level puts them."}, "search": ["the learned potential PET-MAD, with D3's dispersion, relaxed 32 placings, and has a work of separation of 0.60 J/m² for this one", "Cu₂CdGeS₄ ends, before relaxing and in one cell of its face, in Cu₂S₂, GeS at 1.0 Å, CdS at 1.2 Å", "La₂O₂Se ends, before relaxing and in one cell of its face, in O, La₂Se at 0.9 Å, O at 1.8 Å"], "other_endings": [], "bonding": "shortest distance across 2.43 Å (Se–Cu, the film's atom first); contacts within 1.17 times their covalent radii and 0.7 Å of both atoms' shortest: Se–Cu 1.0 per nm² at 2.43 Å, La–S 5.2 per nm² at 3.08–3.65 Å, La–Cu 2.1 per nm² at 3.63–3.88 Å", "structure": {"cell_A": [[6.278, 7.665, 0.0], [-6.278, 7.665, 0.0], [0.0, 0.0, 57.6]], "symbols": "S S Cu Cu S Ge Cd S S Cd Ge S Cu Cu S S S S Cu Cu S Ge Cd S S Cd Ge S Cu Cu S S S S Cu Cu S Ge Cd S S Cd Ge S Cu Cu S S S S Cu Cu S Ge Cd S S Cd Ge S Cu Cu S S S S Cu Cu S Ge Cd S S Cd Ge S Cu Cu S S S S Cu Cu S Ge Cd S S Cd Ge S Cu Cu S S S S Cu Cu S Ge Cd S S Cd Ge S Cu Cu S S S S Cu Cu S Ge Cd S S Cd Ge S Cu Cu S S O La Se La O O La Se La O O La Se La O O La Se La O O La Se La O O La Se La O O La Se La O O La Se La O O La Se La O O La Se La O O La Se La O O La Se La O O La Se La O O La Se La O O La Se La O O La Se La O O La Se La O O La Se La O", "substrate_atoms": 128, "positions_from_the_learned_potential_A": [[0.84, 1.77, 7.14], [0.84, 5.9, 7.14], [-3.37, 9.55, 7.88], [2.91, 5.77, 7.89], [-2.21, 7.66, 8.0], [-6.22, 7.66, 8.23], [0.11, 3.83, 8.4], [-2.47, 11.5, 8.49], [-5.65, 7.67, 10.42], [-3.1, 7.66, 10.43], [-3.1, 11.5, 10.65], [0.94, 3.83, 10.81], [0.03, 1.89, 11.56], [0.03, 5.79, 11.56], [-2.25, 9.73, 11.7], [4.03, 5.6, 11.7], [0.89, 1.77, 13.69], [0.89, 5.9, 13.69], [-3.12, 9.59, 13.83], [3.16, 5.74, 13.83], [-2.18, 7.66, 14.61], [-6.22, 7.66, 14.79], [0.05, 3.83, 14.92], [-2.49, 11.5, 14.94], [-5.63, 7.66, 16.95], [-3.09, 7.66, 16.97], [-3.08, 11.5, 17.11], [0.96, 3.83, 17.29], [0.02, 1.91, 18.07], [0.02, 5.76, 18.07], [-2.25, 9.73, 18.21], [4.03, 5.6, 18.21], [0.89, 1.77, 20.2], [0.89, 5.9, 20.2], [-3.12, 9.59, 20.34], [3.16, 5.74, 20.34], [-2.18, 7.66, 21.12], [-6.22, 7.66, 21.29], [0.05, 3.83, 21.43], [-2.49, 11.5, 21.45], [-5.63, 7.66, 23.46], [-3.09, 7.66, 23.48], [-3.08, 11.5, 23.62], [0.96, 3.83, 23.8], [0.02, 1.91, 24.58], [0.02, 5.76, 24.58], [-2.25, 9.73, 24.71], [4.03, 5.6, 24.71], [0.88, 1.81, 26.71], [0.9, 5.89, 26.71], [-3.13, 9.56, 26.82], [3.17, 5.71, 26.84], [-2.19, 7.64, 27.58], [-6.23, 7.68, 27.75], [-0.02, 3.87, 27.95], [-2.49, 11.46, 27.91], [-5.61, 7.75, 29.94], [-3.07, 7.66, 29.95], [-3.1, 11.52, 30.05], [0.96, 4.02, 30.35], [-0.1, 2.09, 30.56], [0.17, 5.99, 31.29], [-2.34, 9.74, 31.18], [3.98, 5.63, 31.11], [0.84, 9.44, 7.14], [0.84, 13.56, 7.14], [2.91, 9.55, 7.88], [-3.37, 5.77, 7.89], [4.07, 7.66, 8.0], [0.05, 7.66, 8.23], [0.11, 11.5, 8.4], [-2.47, 3.83, 8.49], [0.63, 7.67, 10.42], [3.18, 7.66, 10.43], [-3.1, 3.83, 10.65], [0.94, 11.5, 10.81], [0.03, 9.55, 11.56], [0.03, 13.45, 11.56], [4.03, 9.73, 11.7], [-2.25, 5.6, 11.7], [0.89, 9.43, 13.69], [0.89, 13.56, 13.69], [3.16, 9.59, 13.83], [-3.12, 5.74, 13.83], [4.1, 7.66, 14.61], [0.06, 7.66, 14.79], [0.05, 11.5, 14.92], [-2.49, 3.83, 14.94], [0.65, 7.66, 16.95], [3.19, 7.66, 16.97], [-3.08, 3.83, 17.11], [0.96, 11.5, 17.29], [0.02, 9.57, 18.07], [0.02, 13.42, 18.07], [4.03, 9.73, 18.21], [-2.25, 5.6, 18.21], [0.89, 9.43, 20.2], [0.89, 13.56, 20.2], [3.16, 9.59, 20.34], [-3.12, 5.74, 20.34], [4.1, 7.66, 21.12], [0.06, 7.66, 21.29], [0.05, 11.5, 21.43], [-2.49, 3.83, 21.45], [0.65, 7.66, 23.46], [3.19, 7.66, 23.48], [-3.08, 3.83, 23.62], [0.96, 11.5, 23.8], [0.02, 9.57, 24.58], [0.02, 13.42, 24.58], [4.03, 9.73, 24.71], [-2.25, 5.6, 24.71], [0.86, 9.48, 26.71], [0.88, 13.53, 26.74], [3.14, 9.56, 26.81], [-3.11, 5.69, 26.84], [4.09, 7.65, 27.6], [0.05, 7.67, 27.74], [0.06, 11.49, 28.07], [-2.56, 3.78, 27.98], [0.68, 7.76, 29.89], [3.2, 7.74, 29.95], [-3.02, 3.85, 30.19], [0.98, 11.56, 30.55], [-0.2, 9.67, 30.61], [-0.17, 13.45, 30.55], [4.07, 9.73, 31.28], [-2.1, 5.63, 31.06], [-3.68, 10.28, 50.46], [-1.59, 9.26, 49.96], [4.69, 6.89, 50.05], [2.6, 4.67, 49.56], [-1.58, 11.34, 48.8], [-1.58, 8.72, 47.61], [-3.68, 7.7, 46.86], [2.6, 5.44, 46.65], [-1.58, 10.82, 46.5], [-3.67, 9.8, 45.79], [-3.67, 7.23, 44.44], [2.61, 6.2, 43.66], [-1.58, 11.6, 43.52], [-3.67, 9.34, 43.39], [-1.58, 8.3, 42.62], [2.61, 5.73, 41.26], [-1.58, 12.36, 40.49], [-3.67, 10.1, 40.35], [-1.58, 7.84, 40.21], [4.7, 6.8, 39.44], [-1.59, 11.92, 38.1], [2.6, 3.23, 37.36], [-1.58, 8.61, 37.23], [4.7, 6.35, 37.01], [2.57, 5.36, 36.29], [-3.68, 10.38, 35.09], [-1.6, 9.43, 34.29], [0.51, 7.2, 33.42], [2.62, 4.84, 33.91], [-1.56, 11.56, 33.69], [0.51, 10.28, 50.46], [2.6, 9.26, 49.96], [-3.68, 6.89, 50.05], [0.51, 12.33, 49.56], [2.61, 11.34, 48.8], [2.6, 8.72, 47.61], [0.51, 7.7, 46.86], [0.51, 13.11, 46.65], [2.6, 10.82, 46.5], [0.51, 9.8, 45.79], [0.51, 7.23, 44.44], [0.51, 13.86, 43.66], [2.6, 11.6, 43.52], [0.51, 9.34, 43.39], [2.61, 8.3, 42.62], [0.51, 13.4, 41.26], [-3.67, 4.7, 40.49], [0.51, 10.1, 40.35], [2.61, 7.84, 40.21], [-3.67, 6.8, 39.44], [2.61, 11.92, 38.11], [0.51, 10.87, 37.35], [2.6, 8.6, 37.22], [-3.68, 6.36, 37.02], [0.52, 12.98, 36.31], [0.53, 10.31, 35.08], [2.63, 9.43, 34.26], [4.73, 7.2, 34.01], [0.52, 12.51, 33.94], [2.59, 11.55, 33.58], [-1.58, 2.62, 50.46], [0.51, 1.59, 49.96], [0.51, 6.89, 50.05], [-1.58, 4.67, 49.56], [0.51, 3.68, 48.8], [0.51, 1.06, 47.61], [4.69, 7.7, 46.86], [-1.58, 5.44, 46.65], [0.51, 3.16, 46.5], [-1.58, 2.13, 45.79], [4.7, 7.23, 44.44], [-1.58, 6.2, 43.66], [0.51, 3.93, 43.52], [4.7, 9.34, 43.39], [0.51, 0.63, 42.62], [-1.58, 5.73, 41.26], [0.51, 4.7, 40.49], [-1.58, 2.43, 40.35], [-5.77, 7.84, 40.21], [0.51, 6.8, 39.44], [0.52, 4.27, 38.12], [-1.59, 3.23, 37.37], [0.51, 0.96, 37.24], [0.51, 6.35, 37.05], [-1.56, 5.36, 36.33], [-1.61, 2.72, 35.11], [0.5, 1.77, 34.31], [-3.71, 7.2, 33.96], [-1.61, 4.84, 33.95], [0.5, 3.87, 33.6]], "relaxed_positions_A": [[0.84, 1.77, 7.14], [0.84, 5.9, 7.14], [-3.37, 9.55, 7.88], [2.91, 5.77, 7.89], [-2.21, 7.66, 8.0], [-6.22, 7.66, 8.23], [0.11, 3.83, 8.4], [-2.47, 11.5, 8.49], [-5.65, 7.67, 10.42], [-3.1, 7.66, 10.43], [-3.1, 11.5, 10.65], [0.94, 3.83, 10.81], [0.03, 1.89, 11.56], [0.03, 5.79, 11.56], [-2.25, 9.73, 11.7], [4.03, 5.6, 11.7], [0.89, 1.77, 13.69], [0.89, 5.9, 13.69], [-3.12, 9.59, 13.83], [3.16, 5.74, 13.83], [-2.18, 7.66, 14.61], [-6.22, 7.66, 14.79], [0.05, 3.83, 14.92], [-2.49, 11.5, 14.94], [-5.63, 7.66, 16.95], [-3.09, 7.66, 16.97], [-3.08, 11.5, 17.11], [0.96, 3.83, 17.29], [0.02, 1.91, 18.07], [0.02, 5.76, 18.07], [-2.25, 9.73, 18.21], [4.03, 5.6, 18.21], [0.89, 1.77, 20.2], [0.89, 5.9, 20.2], [-3.12, 9.59, 20.34], [3.16, 5.74, 20.34], [-2.18, 7.66, 21.12], [-6.22, 7.66, 21.29], [0.05, 3.83, 21.43], [-2.49, 11.5, 21.45], [-5.63, 7.66, 23.46], [-3.09, 7.66, 23.48], [-3.08, 11.5, 23.62], [0.96, 3.83, 23.8], [0.02, 1.91, 24.58], [0.02, 5.76, 24.58], [-2.25, 9.73, 24.71], [4.03, 5.6, 24.71], [0.87, 1.81, 26.72], [0.89, 5.89, 26.7], [-3.14, 9.55, 26.82], [3.16, 5.71, 26.84], [-2.19, 7.64, 27.61], [-6.23, 7.68, 27.76], [-0.02, 3.88, 27.99], [-2.48, 11.45, 27.9], [-5.6, 7.73, 29.95], [-3.06, 7.62, 30.01], [-3.08, 11.48, 30.05], [0.97, 3.99, 30.35], [-0.11, 2.08, 30.57], [0.2, 5.97, 31.34], [-2.31, 9.71, 31.18], [3.98, 5.58, 31.14], [0.84, 9.44, 7.14], [0.84, 13.56, 7.14], [2.91, 9.55, 7.88], [-3.37, 5.77, 7.89], [4.07, 7.66, 8.0], [0.05, 7.66, 8.23], [0.11, 11.5, 8.4], [-2.47, 3.83, 8.49], [0.63, 7.67, 10.42], [3.18, 7.66, 10.43], [-3.1, 3.83, 10.65], [0.94, 11.5, 10.81], [0.03, 9.55, 11.56], [0.03, 13.45, 11.56], [4.03, 9.73, 11.7], [-2.25, 5.6, 11.7], [0.89, 9.43, 13.69], [0.89, 13.56, 13.69], [3.16, 9.59, 13.83], [-3.12, 5.74, 13.83], [4.1, 7.66, 14.61], [0.06, 7.66, 14.79], [0.05, 11.5, 14.92], [-2.49, 3.83, 14.94], [0.65, 7.66, 16.95], [3.19, 7.66, 16.97], [-3.08, 3.83, 17.11], [0.96, 11.5, 17.29], [0.02, 9.57, 18.07], [0.02, 13.42, 18.07], [4.03, 9.73, 18.21], [-2.25, 5.6, 18.21], [0.89, 9.43, 20.2], [0.89, 13.56, 20.2], [3.16, 9.59, 20.34], [-3.12, 5.74, 20.34], [4.1, 7.66, 21.12], [0.06, 7.66, 21.29], [0.05, 11.5, 21.43], [-2.49, 3.83, 21.45], [0.65, 7.66, 23.46], [3.19, 7.66, 23.48], [-3.08, 3.83, 23.62], [0.96, 11.5, 23.8], [0.02, 9.57, 24.58], [0.02, 13.42, 24.58], [4.03, 9.73, 24.71], [-2.25, 5.6, 24.71], [0.87, 9.48, 26.7], [0.88, 13.54, 26.74], [3.14, 9.55, 26.83], [-3.12, 5.7, 26.85], [4.09, 7.65, 27.62], [0.05, 7.68, 27.75], [0.06, 11.49, 28.07], [-2.56, 3.77, 27.98], [0.68, 7.71, 29.89], [3.2, 7.69, 30.0], [-3.02, 3.82, 30.2], [0.98, 11.55, 30.53], [-0.15, 9.66, 30.62], [-0.16, 13.44, 30.58], [4.06, 9.7, 31.29], [-2.06, 5.59, 31.06], [-3.68, 10.34, 50.57], [-1.59, 9.32, 50.07], [4.69, 6.95, 50.15], [2.6, 4.72, 49.66], [-1.58, 11.4, 48.91], [-1.58, 8.78, 47.72], [-3.68, 7.76, 46.96], [2.6, 5.5, 46.75], [-1.58, 10.88, 46.61], [-3.67, 9.86, 45.89], [-3.67, 7.29, 44.54], [2.6, 6.25, 43.77], [-1.58, 11.66, 43.63], [-3.67, 9.39, 43.49], [-1.58, 8.36, 42.72], [2.6, 5.79, 41.37], [-1.58, 12.42, 40.6], [-3.67, 10.16, 40.46], [-1.58, 7.89, 40.32], [4.7, 6.86, 39.55], [-1.59, 11.96, 38.19], [2.61, 3.26, 37.44], [-1.58, 8.64, 37.3], [4.7, 6.38, 37.1], [2.57, 5.39, 36.35], [-3.67, 10.4, 35.15], [-1.6, 9.43, 34.35], [0.52, 7.23, 33.39], [2.63, 4.85, 34.0], [-1.56, 11.55, 33.7], [0.51, 10.34, 50.57], [2.6, 9.32, 50.07], [-3.68, 6.95, 50.15], [0.51, 12.39, 49.66], [2.6, 11.4, 48.91], [2.6, 8.78, 47.72], [0.51, 7.76, 46.96], [0.51, 13.17, 46.75], [2.6, 10.88, 46.61], [0.51, 9.86, 45.89], [0.51, 7.29, 44.54], [0.51, 13.92, 43.77], [2.6, 11.66, 43.63], [0.51, 9.39, 43.49], [2.6, 8.36, 42.72], [0.51, 13.46, 41.37], [-3.67, 4.75, 40.6], [0.51, 10.16, 40.46], [2.6, 7.89, 40.32], [-3.67, 6.86, 39.55], [2.61, 11.96, 38.19], [0.52, 10.9, 37.44], [2.6, 8.63, 37.29], [-3.68, 6.39, 37.11], [0.52, 13.01, 36.37], [0.54, 10.32, 35.13], [2.63, 9.43, 34.32], [4.74, 7.2, 34.0], [0.52, 12.5, 34.02], [2.59, 11.53, 33.58], [-1.58, 2.68, 50.57], [0.51, 1.65, 50.07], [0.51, 6.95, 50.15], [-1.58, 4.72, 49.66], [0.51, 3.73, 48.91], [0.51, 1.12, 47.72], [4.69, 7.76, 46.96], [-1.58, 5.5, 46.75], [0.51, 3.22, 46.61], [-1.58, 2.19, 45.89], [4.7, 7.29, 44.54], [-1.58, 6.25, 43.77], [0.51, 3.99, 43.63], [4.7, 9.39, 43.49], [0.51, 0.69, 42.72], [-1.58, 5.79, 41.37], [0.51, 4.75, 40.6], [-1.58, 2.49, 40.46], [-5.77, 7.89, 40.32], [0.51, 6.86, 39.55], [0.51, 4.31, 38.2], [-1.59, 3.26, 37.45], [0.51, 0.99, 37.32], [0.51, 6.38, 37.15], [-1.56, 5.4, 36.38], [-1.6, 2.74, 35.16], [0.51, 1.78, 34.39], [-3.71, 7.2, 33.97], [-1.61, 4.84, 34.01], [0.51, 3.87, 33.6]], "largest_force_eV_per_A": 0.022}, "run_times": ["structure search with the learned potential PET-MAD and D3 (218 atoms): 397 s on 16 vCPUs (AMD EPYC).", "r²SCAN+rVV10 potentials and edges of a bulk crystal in our DFT code, 2 runs (5 to 16 atoms): 5 to 12 s each on 16 vCPUs (AMD EPYC).", "HSE06 band edges of a bulk crystal in our DFT code, 2 runs (5 to 16 atoms): 7 to 14 s each on 16 vCPUs (AMD EPYC).", "r²SCAN+rVV10 relaxation of a slab in our DFT code, 3 runs (90 to 218 atoms): 145 to 4,337 s each on 16 vCPUs (AMD EPYC, Intel Xeon).", "r²SCAN+rVV10 single point of a slab in our DFT code, 3 runs (90 to 218 atoms): 45 to 418 s each on 16 vCPUs (Intel Xeon)."]}